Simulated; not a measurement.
{"material": "Pnma Mg₂SiO₄(100) on Fd-3m MgAl₂O₄(111)", "family": "junctions of semiconductors and insulators", "design": {"substrate": "MgAl2O4", "film": "Mg2SiO4", "fit": 1}, "method": "One abrupt interface between two stoichiometric slabs in vacuum, at 0 K, with the film strained to the substrate. Indices are on the axes of each space group's standard setting. Each crystal was relaxed beforehand in r²SCAN+rVV10 in VASP. The learned potential PET-MAD ranked its faces and endings, and with D3 chose the arrangement, and but for magnetic metals and some other magnets set the film's thinning and inner displacements and each slab's far face, which DFT holds as they are. r²SCAN+rVV10 in our DFT code (PAW, 480 eV, dipole correction) relaxed up to 6 Å on each side of the interface, and the same atoms of each slab alone, for up to three pairs of endings. The values are those of the pair with the highest work of separation less the cost of its two cuts, which is the potential's less what the bare slabs gain in DFT. Band edges are those of the unstrained bulk crystals in HSE06, plus any spin–orbit shift from r²SCAN in VASP, lined up by the atoms' potentials in each slab's middle, and followed to the interface along any field there.", "check_against_measurements": {"summary": "The valence offsets were compared with published measurements on 103 pairs, whatever face was measured, and the conduction offsets on 40, many of them derived from measured gaps. They were 0.91 and 0.93 eV off (root mean square). Half of the valence offsets were within 0.38 eV, but 19 missed by over 1 eV, and the worst by 3.9 eV. Sorted afterwards, those with a face that is said to be made neutral by a partly filled plane, or with a warning of a field, did no better than predicting no change, and those with a gap of over 6 eV were about 1.2 eV off. The work and the dipole are unchecked. About a fifth of the library was added after this comparison: most of its magnets, ordered alloys and semimetals, every crystal of over 24 atoms, and those with Pr, Nd or a noble gas.", "properties": {"valence offset": {"bar": "missed, with a mean error in a change of 0.92 eV, against a bar of 0.35 and 1.76 for predicting no change", "least_change_taken_as_resolved": "0.95 eV"}, "conduction offset": {"bar": "missed, with a mean error in a change of 0.70 eV, against a bar of 0.35 and 1.42 for predicting no change", "least_change_taken_as_resolved": "0.95 eV"}}}, "known_limit": "Our DFT code often warns that a k-mesh, which is shifted off Γ, lacks the crystal's symmetry. For 107 bulk crystals with that warning, the HSE06 gaps were within 0.1 eV of VASP's. Its effect on the slabs is untested.", "warnings": ["Only those faces of Mg₂SiO₄ that have small cells were tried, so it may have one of lower energy.", "Nothing tests how far the two crystals would react in time, or whether this interface could be grown. Other faces, endings or oxygen contents can give very different values."], "caution": "Some of these results are doubtful; see the notes after them.", "substrate": {"formula": "MgAl2O4", "space_group": "Fd-3m", "lattice_lengths_A": [8.062, 8.062, 8.062], "face": "(111)", "cells_in_the_ending": 2, "outer_planes_before_relaxing": "Al, Mg₂ at 0.6 Å, O₈ at 1.3 Å, Al₆ at 2.3 Å", "on_the_relaxed_bare_face": "each element's outermost atom lies at a depth of 0.0 Å for Al, 0.3 Å for Mg and 0.6 Å for O", "hse06_gap_eV": 7.27, "r2scan_rvv10_gap_without_spin_orbit_coupling_eV": 6.22, "spin_orbit_coupling_included": false, "bare_ionisation_energy_eV": 5.28, "bare_electron_affinity_eV": -1.99}, "film": {"formula": "Mg2SiO4", "space_group": "Pnma", "lattice_lengths_A": [10.116, 5.941, 4.739], "face": "(100)", "cells_in_the_ending": 1, "outer_planes_before_relaxing": "Mg, O₂ at 0.6 Å, SiO at 1.3 Å, O at 1.7 Å", "on_the_relaxed_bare_face": "each element's outermost atom lies at a depth of 0.0 Å for Mg, 0.2 Å for O and 0.9 Å for Si", "note": "The lattice lengths are the unstrained crystal's, and the bare levels the strained film's.", "hse06_gap_eV": 6.78, "r2scan_rvv10_gap_without_spin_orbit_coupling_eV": 5.67, "spin_orbit_coupling_included": false, "bare_ionisation_energy_eV": 6.42, "bare_electron_affinity_eV": -0.36}, "fit": "2 cells of Mg₂SiO₄(100) on 2 of MgAl₂O₄(111), with [010] along [1-10], in 56.3 Å² and 224 atoms; the film is strained by +4.2% and −4.0% in the plane and +0.4% along its normal", "values": {"valence_offset_eV": -1.27, "conduction_offset_eV": -1.76, "work_of_separation_J_per_m2": 3.05, "shortest_distance_across_A": 1.86, "interface_dipole_eV": -0.13, "alignment": "staggered (type II), with the lower conduction edge in Mg₂SiO₄ and the higher valence edge in MgAl₂O₄"}, "standard_errors": {}, "definitions": {"valence_offset_eV": "The film's valence edge less the substrate's.", "conduction_offset_eV": "The film's conduction edge less the substrate's.", "work_of_separation_J_per_m2": "The energy to part the interface into two relaxed slabs, with the film still strained.", "shortest_distance_across_A": "The shortest distance between an atom of the substrate and one of the film.", "interface_dipole_eV": "How far joining raises the film's levels against the substrate's, from where a common vacuum level puts them."}, "search": ["the learned potential PET-MAD, with D3's dispersion, relaxed 32 placings, and has a work of separation of 3.06 J/m² for this one", "MgAl₂O₄(111) is made neutral by a partly filled outer plane, and ends, before relaxing and in 2 cells of its face, in Al, Mg₂ at 0.6 Å, O₈ at 1.3 Å, Al₆ at 2.3 Å", "Mg₂SiO₄ ends, before relaxing and in one cell of its face, in Mg, O₂ at 0.6 Å, SiO at 1.3 Å, O at 1.7 Å"], "other_endings": [], "bonding": "shortest distance across 1.86 Å (O–Al, the film's atom first); contacts within 1.17 times their covalent radii and 0.7 Å of both atoms' shortest: O–Al 1.8 per nm² at 1.86 Å, Mg–O 7.1 per nm² at 1.88–2.01 Å, O–Mg 7.1 per nm² at 2.09–2.21 Å, Si–Mg 1.8 per nm² at 2.71 Å", "structure": {"cell_A": [[-2.85, 4.937, 0.0], [-8.551, -4.937, 0.0], [0.0, 0.0, 51.2]], "symbols": "Al Mg Mg O O O O O O O O Al Al Al Al Al Al O O O O O O O O Mg Mg Al Al Mg Mg O O O O O O O O Al Al Al Al Al Al O O O O O O O O Mg Mg Al Al Mg Mg O O O O O O O O Al Al Al Al Al Al O O O O O O O O Mg Mg Al Al Mg Mg O O O O O O O O Al Al Al Al Al Al O O O O O O O O Mg Mg Al Mg O O Si O O Mg Mg O O Si O O Mg Mg O O Si O O Mg Mg O O Si O O Mg Mg O O Si O O Mg Mg O O Si O O Mg Mg O O Si O O Mg Mg O O Si O O Mg Mg O O Si O O Mg Mg O O Si O O Mg Mg O O Si O O Mg Mg O O Si O O Mg Mg O O Si O O Mg Mg O O Si O O Mg Mg O O Si O O Mg Mg O O Si O O Mg", "substrate_atoms": 112, "positions_from_the_learned_potential_A": [[-5.71, 3.28, 6.52], [-8.65, 1.59, 6.9], [-2.75, 1.71, 6.97], [-7.18, -2.41, 7.6], [-4.18, -2.41, 7.32], [-8.53, -0.07, 7.6], [-4.41, 2.51, 7.31], [-9.87, -2.41, 7.64], [-2.88, -0.14, 7.3], [-2.87, 4.93, 7.63], [-5.69, 0.01, 7.64], [-4.37, -0.79, 8.61], [-4.16, 4.18, 8.63], [-5.72, 1.55, 8.61], [-9.93, -0.8, 8.5], [-7.17, -0.85, 8.47], [-8.51, -3.26, 8.5], [-2.85, -1.64, 9.39], [-8.52, -1.63, 9.58], [-6.94, 0.78, 9.74], [-7.32, -4.22, 9.73], [-5.65, -1.46, 9.74], [-1.31, 0.7, 9.73], [-4.38, 0.76, 9.68], [-2.9, 3.45, 9.73], [-8.59, 1.62, 10.31], [-2.81, 1.67, 10.36], [-8.54, -4.93, 10.91], [-5.72, -0.01, 10.93], [-5.7, 3.29, 11.42], [-8.55, -1.65, 11.47], [-4.43, -0.73, 12.15], [-1.27, -0.73, 12.15], [-5.7, 1.47, 12.15], [-10.13, -0.73, 12.15], [-6.97, -0.73, 12.15], [-8.55, -3.47, 12.15], [-5.7, -3.29, 12.28], [-2.85, 1.65, 12.28], [-1.43, 0.82, 13.25], [-7.13, -4.11, 13.25], [-2.85, 3.29, 13.25], [-7.13, 0.82, 13.25], [-4.28, 0.82, 13.25], [-5.7, -1.65, 13.25], [-0.0, -0.0, 14.23], [-5.7, -0.0, 14.23], [-4.12, 2.38, 14.35], [-4.43, -2.56, 14.35], [-2.85, 0.18, 14.35], [-6.97, -2.56, 14.35], [-1.58, 2.38, 14.35], [-8.55, 0.18, 14.35], [-2.85, -1.65, 15.0], [-8.55, -1.65, 15.0], [-5.7, -3.29, 15.58], [-2.85, 1.65, 15.58], [-0.0, -0.0, 16.16], [-5.7, -0.0, 16.16], [-1.58, 0.91, 16.81], [-6.97, -4.03, 16.81], [-2.85, 3.11, 16.81], [-7.28, 0.91, 16.81], [-4.12, 0.91, 16.81], [-5.7, -1.82, 16.81], [-2.85, -1.65, 16.93], [-8.55, -1.65, 16.93], [-7.13, -2.47, 17.91], [-4.28, -2.47, 17.91], [-8.55, 0.0, 17.91], [-4.28, 2.47, 17.91], [-1.43, 2.47, 17.91], [-2.85, -0.0, 17.91], [-5.7, -3.29, 18.88], [-2.85, 1.65, 18.88], [-9.82, -0.91, 19.01], [-1.58, -0.91, 19.01], [-8.55, -3.11, 19.01], [-4.12, -0.91, 19.01], [-7.28, -0.91, 19.01], [-5.7, 1.82, 19.01], [-11.39, 0.0, 19.66], [-5.71, -0.0, 19.66], [-2.84, -1.64, 20.23], [-8.56, -1.65, 20.22], [-8.56, 1.64, 20.82], [-2.84, 1.65, 20.82], [-7.27, -2.37, 21.41], [-4.12, -2.38, 21.45], [-8.54, -0.18, 21.41], [-4.43, 2.55, 21.48], [-9.81, -2.38, 21.44], [-2.86, -0.18, 21.48], [-2.85, 4.94, 21.58], [-5.71, -0.0, 21.63], [-4.27, -0.84, 22.55], [-4.23, 4.14, 22.58], [-5.71, 1.66, 22.55], [-9.95, -0.82, 22.58], [-7.19, -0.86, 22.51], [-8.54, -3.27, 22.58], [-2.86, -1.65, 23.54], [-8.53, -1.64, 23.51], [-7.0, 0.81, 23.68], [-10.06, 0.77, 23.56], [-5.66, -1.53, 23.68], [-1.28, 0.75, 23.65], [-4.47, 0.71, 23.78], [-2.83, 3.45, 23.65], [-8.67, 1.57, 24.55], [-2.8, 1.67, 24.32], [-5.88, -0.1, 24.68], [-2.11, 2.07, 44.68], [-10.59, -1.03, 44.45], [-9.04, -3.72, 44.45], [-0.43, -0.25, 43.76], [-4.67, 3.88, 43.63], [-3.2, 1.45, 43.26], [-7.87, -2.94, 42.81], [-9.33, -0.41, 42.81], [-11.2, 0.12, 42.25], [-9.67, -2.29, 41.87], [-2.52, 1.83, 41.76], [-3.8, 2.56, 41.07], [-2.53, 0.36, 41.08], [-3.62, 4.49, 40.51], [-8.64, -1.7, 39.97], [-10.37, -0.88, 39.34], [-8.79, -3.61, 39.35], [-10.35, 0.6, 38.63], [-1.83, -1.05, 38.61], [-3.41, 1.32, 38.23], [-1.5, 0.77, 37.68], [-2.92, 3.24, 37.68], [-10.98, 0.23, 37.14], [-9.72, -2.33, 36.76], [-4.04, 0.96, 36.74], [-4.02, 2.44, 36.03], [-2.76, 0.23, 36.02], [-5.76, 3.25, 35.4], [-2.2, 2.02, 34.89], [-10.6, -1.01, 34.27], [-9.01, -3.73, 34.27], [-3.33, 4.66, 33.55], [-4.73, 3.84, 33.53], [-3.14, 1.46, 33.15], [-7.91, -2.93, 32.61], [-9.33, -0.46, 32.61], [-8.4, -4.85, 32.06], [-9.66, -2.28, 31.68], [-2.51, 1.83, 31.66], [-3.8, 2.56, 30.95], [-2.53, 0.35, 30.95], [-3.63, 4.48, 30.32], [-8.61, -1.68, 29.76], [-10.36, -0.87, 29.15], [-8.78, -3.61, 29.15], [-10.36, 0.6, 28.4], [-4.67, 3.88, 28.46], [-3.4, 1.32, 28.16], [-1.46, 0.85, 27.56], [-2.84, 3.24, 27.56], [-11.06, 0.19, 26.93], [-9.64, -2.28, 26.61], [-3.97, 0.99, 26.67], [-3.98, 2.47, 26.0], [-2.7, 0.25, 26.0], [-5.61, 3.34, 25.42], [-6.39, -0.4, 44.68], [-6.32, 1.43, 44.45], [-4.77, -1.25, 44.45], [-4.71, -2.72, 43.76], [-8.95, 1.42, 43.63], [-7.47, -1.02, 43.26], [-3.59, -0.47, 42.81], [-5.06, 2.06, 42.81], [-6.92, 2.58, 42.25], [-5.39, 0.18, 41.87], [-6.8, -0.63, 41.76], [-8.08, 0.1, 41.07], [-6.8, -2.11, 41.08], [-7.9, 2.02, 40.51], [-4.36, 0.77, 39.97], [-6.1, 1.58, 39.34], [-4.51, -1.14, 39.35], [-6.08, 3.07, 38.63], [-6.1, -3.52, 38.61], [-7.69, -1.15, 38.23], [-5.77, -1.69, 37.68], [-7.2, 0.78, 37.68], [-6.71, 2.7, 37.14], [-5.45, 0.13, 36.76], [-8.32, -1.51, 36.74], [-8.3, -0.03, 36.03], [-7.04, -2.24, 36.02], [-10.03, 0.78, 35.4], [-6.47, -0.45, 34.89], [-6.32, 1.46, 34.27], [-4.73, -1.27, 34.27], [-7.6, 2.19, 33.55], [-9.01, 1.37, 33.53], [-7.42, -1.0, 33.15], [-3.63, -0.46, 32.61], [-5.06, 2.01, 32.61], [-4.13, -2.38, 32.06], [-5.39, 0.18, 31.68], [-6.79, -0.64, 31.66], [-8.07, 0.09, 30.95], [-6.81, -2.12, 30.95], [-7.94, 1.99, 30.33], [-4.37, 0.76, 29.86], [-6.09, 1.58, 29.15], [-4.53, -1.14, 29.16], [-6.07, 3.07, 28.47], [-8.95, 1.41, 28.46], [-7.65, -1.13, 28.05], [-5.81, -1.73, 27.55], [-7.25, 0.76, 27.56], [-6.72, 2.7, 26.96], [-5.39, 0.17, 26.46], [-8.23, -1.47, 26.47], [-8.21, 0.07, 25.93], [-6.89, -2.24, 25.93], [-11.26, 0.08, 24.9]], "relaxed_positions_A": [[-5.71, 3.28, 6.52], [-8.65, 1.59, 6.9], [-2.75, 1.71, 6.97], [-7.18, -2.41, 7.6], [-4.18, -2.41, 7.32], [-8.53, -0.07, 7.6], [-4.41, 2.51, 7.31], [-9.87, -2.41, 7.64], [-2.88, -0.14, 7.3], [-2.87, 4.93, 7.63], [-5.69, 0.01, 7.64], [-4.37, -0.79, 8.61], [-4.16, 4.18, 8.63], [-5.72, 1.55, 8.61], [-9.93, -0.8, 8.5], [-7.17, -0.85, 8.47], [-8.51, -3.26, 8.5], [-2.85, -1.64, 9.39], [-8.52, -1.63, 9.58], [-6.94, 0.78, 9.74], [-7.32, -4.22, 9.73], [-5.65, -1.46, 9.74], [-1.31, 0.7, 9.73], [-4.38, 0.76, 9.68], [-2.9, 3.45, 9.73], [-8.59, 1.62, 10.31], [-2.81, 1.67, 10.36], [-8.54, -4.93, 10.91], [-5.72, -0.01, 10.93], [-5.7, 3.29, 11.42], [-8.55, -1.65, 11.47], [-4.43, -0.73, 12.15], [-1.27, -0.73, 12.15], [-5.7, 1.47, 12.15], [-10.13, -0.73, 12.15], [-6.97, -0.73, 12.15], [-8.55, -3.47, 12.15], [-5.7, -3.29, 12.28], [-2.85, 1.65, 12.28], [-1.43, 0.82, 13.25], [-7.13, -4.11, 13.25], [-2.85, 3.29, 13.25], [-7.13, 0.82, 13.25], [-4.28, 0.82, 13.25], [-5.7, -1.65, 13.25], [0.0, 0.0, 14.23], [-5.7, 0.0, 14.23], [-4.12, 2.38, 14.35], [-4.43, -2.56, 14.35], [-2.85, 0.18, 14.35], [-6.97, -2.56, 14.35], [-1.58, 2.38, 14.35], [-8.55, 0.18, 14.35], [-2.85, -1.65, 15.0], [-8.55, -1.65, 15.0], [-5.7, -3.29, 15.58], [-2.85, 1.65, 15.58], [0.0, 0.0, 16.16], [-5.7, 0.0, 16.16], [-1.58, 0.91, 16.81], [-6.97, -4.03, 16.81], [-2.85, 3.11, 16.81], [-7.28, 0.91, 16.81], [-4.12, 0.91, 16.81], [-5.7, -1.82, 16.81], [-2.85, -1.65, 16.93], [-8.55, -1.65, 16.93], [-7.13, -2.47, 17.91], [-4.28, -2.47, 17.91], [-8.55, 0.0, 17.91], [-4.28, 2.47, 17.91], [-1.43, 2.47, 17.91], [-2.85, 0.0, 17.91], [-5.7, -3.29, 18.88], [-2.85, 1.65, 18.88], [-9.82, -0.91, 19.01], [-1.58, -0.91, 19.01], [-8.55, -3.11, 19.01], [-4.12, -0.91, 19.01], [-7.28, -0.91, 19.01], [-5.7, 1.82, 19.01], [-11.39, 0.0, 19.66], [-5.71, -0.0, 19.67], [-2.84, -1.64, 20.23], [-8.56, -1.65, 20.22], [-8.56, 1.64, 20.82], [-2.84, 1.65, 20.82], [-7.27, -2.37, 21.42], [-4.12, -2.38, 21.46], [-8.54, -0.18, 21.42], [-4.43, 2.55, 21.48], [-9.81, -2.38, 21.44], [-2.86, -0.18, 21.49], [-2.85, 4.94, 21.58], [-5.7, -0.0, 21.64], [-4.27, -0.84, 22.56], [-4.23, 4.14, 22.58], [-5.71, 1.66, 22.56], [-9.95, -0.82, 22.58], [-7.19, -0.86, 22.51], [-8.54, -3.27, 22.58], [-2.86, -1.65, 23.55], [-8.53, -1.64, 23.52], [-7.0, 0.81, 23.69], [-10.06, 0.78, 23.56], [-5.66, -1.53, 23.7], [-1.28, 0.76, 23.65], [-4.47, 0.71, 23.79], [-2.83, 3.45, 23.65], [-8.67, 1.57, 24.56], [-2.8, 1.67, 24.33], [-5.88, -0.1, 24.7], [-2.12, 2.07, 44.7], [-10.6, -1.04, 44.48], [-9.04, -3.72, 44.47], [-0.44, -0.25, 43.78], [-4.67, 3.88, 43.66], [-3.2, 1.44, 43.28], [-7.87, -2.94, 42.83], [-9.33, -0.41, 42.83], [-11.2, 0.11, 42.28], [-9.67, -2.3, 41.89], [-2.52, 1.83, 41.79], [-3.81, 2.56, 41.1], [-2.53, 0.35, 41.1], [-3.62, 4.49, 40.53], [-8.64, -1.7, 40.0], [-10.38, -0.89, 39.37], [-8.79, -3.61, 39.37], [-10.36, 0.59, 38.65], [-1.83, -1.06, 38.63], [-3.42, 1.32, 38.25], [-1.5, 0.77, 37.71], [-2.93, 3.24, 37.71], [-10.99, 0.23, 37.16], [-9.73, -2.34, 36.78], [-4.05, 0.95, 36.76], [-4.03, 2.43, 36.05], [-2.76, 0.22, 36.05], [-5.76, 3.25, 35.42], [-2.2, 2.01, 34.91], [-10.6, -1.01, 34.29], [-9.01, -3.74, 34.29], [-3.33, 4.66, 33.58], [-4.73, 3.83, 33.55], [-3.15, 1.46, 33.18], [-7.91, -2.93, 32.63], [-9.34, -0.46, 32.63], [-8.4, -4.85, 32.08], [-9.66, -2.29, 31.71], [-2.52, 1.83, 31.68], [-3.8, 2.56, 30.97], [-2.53, 0.35, 30.97], [-3.63, 4.48, 30.33], [-8.6, -1.68, 29.77], [-10.37, -0.87, 29.17], [-8.78, -3.62, 29.17], [-10.36, 0.6, 28.42], [-4.67, 3.88, 28.48], [-3.4, 1.32, 28.18], [-1.46, 0.85, 27.58], [-2.84, 3.24, 27.58], [-11.06, 0.19, 26.95], [-9.64, -2.28, 26.63], [-3.97, 1.0, 26.68], [-3.98, 2.47, 26.01], [-2.7, 0.24, 26.01], [-5.62, 3.34, 25.43], [-6.39, -0.4, 44.7], [-6.32, 1.43, 44.48], [-4.77, -1.25, 44.47], [-4.71, -2.72, 43.78], [-8.95, 1.41, 43.66], [-7.48, -1.03, 43.28], [-3.6, -0.48, 42.83], [-5.06, 2.06, 42.83], [-6.92, 2.58, 42.28], [-5.4, 0.17, 41.89], [-6.8, -0.64, 41.79], [-8.08, 0.09, 41.1], [-6.81, -2.11, 41.1], [-7.9, 2.02, 40.53], [-4.36, 0.77, 40.0], [-6.1, 1.58, 39.37], [-4.52, -1.15, 39.37], [-6.08, 3.06, 38.65], [-6.1, -3.52, 38.63], [-7.69, -1.15, 38.25], [-5.78, -1.7, 37.71], [-7.2, 0.77, 37.71], [-6.71, 2.7, 37.16], [-5.45, 0.13, 36.78], [-8.32, -1.52, 36.76], [-8.3, -0.04, 36.05], [-7.04, -2.25, 36.05], [-10.04, 0.78, 35.42], [-6.47, -0.45, 34.91], [-6.32, 1.46, 34.29], [-4.74, -1.27, 34.29], [-7.61, 2.19, 33.58], [-9.01, 1.37, 33.55], [-7.42, -1.01, 33.18], [-3.64, -0.46, 32.63], [-5.06, 2.01, 32.63], [-4.13, -2.38, 32.08], [-5.39, 0.18, 31.71], [-6.79, -0.64, 31.68], [-8.08, 0.09, 30.97], [-6.81, -2.12, 30.97], [-7.94, 1.99, 30.34], [-4.37, 0.76, 29.87], [-6.1, 1.58, 29.17], [-4.53, -1.14, 29.17], [-6.08, 3.07, 28.49], [-8.96, 1.4, 28.49], [-7.64, -1.13, 28.07], [-5.81, -1.73, 27.58], [-7.25, 0.76, 27.58], [-6.72, 2.7, 26.98], [-5.39, 0.18, 26.47], [-8.23, -1.47, 26.48], [-8.21, 0.08, 25.94], [-6.88, -2.23, 25.95], [-11.26, 0.08, 24.9]], "largest_force_eV_per_A": 0.038}, "notes_on_the_results": {"warnings": ["Alone, the slab of MgAl₂O₄ carries a field, by which its bare levels were moved 0.40 eV.", "Alone, the slab of MgAl₂O₄ has states deep in its gap, as a face that isn't fully reconstructed does. Its bare levels, the dipole and the work may therefore be far from a real surface's, and so may the line-up where the crystals hardly bond.", "The joined cell has rearranged, moving an atom of Mg in Mg₂SiO₄ by 1.5 Å, and another search could end elsewhere.", "The crystals have begun to react or mix, and the values include that. These atoms have lost at least half of their shortest bonds to their own crystal, and are bonded to the other: 1 Mg of Mg₂SiO₄ (from O to O)."]}, "run_times": ["structure search with the learned potential PET-MAD and D3 (224 atoms): 563 s on 16 vCPUs (Intel Xeon).", "r²SCAN+rVV10 potentials and edges of a bulk crystal in our DFT code, 2 runs (14 to 28 atoms): 4 to 7 s each on 16 vCPUs (AMD EPYC, Intel Xeon).", "HSE06 band edges of a bulk crystal in our DFT code, 2 runs (14 to 28 atoms): 11 to 14 s each on 16 vCPUs (Intel Xeon).", "r²SCAN+rVV10 relaxation of a slab in our DFT code, 3 runs (112 to 224 atoms): 72 to 239 s each on 16 vCPUs (AMD EPYC).", "r²SCAN+rVV10 single point of a slab in our DFT code, 3 runs (112 to 224 atoms): 34 to 133 s each on 16 vCPUs (AMD EPYC)."]}